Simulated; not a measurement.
{"series": "Local modes of Sn_Ga–F_i in wurtzite GaN, by charge", "what_changes": "the charge", "about": "These values are gathered from the members' own records, and the series may have further members that aren't given here. A pair of members is compared in the methods that have both. The methods disagree on it if two put it in opposite orders, each by more than any stated margin, and it's otherwise too close to tell if one is within that margin. Signs are counted likewise. A percentage is null where the mean size is within the margin. Agreement between methods doesn't show that they're right.", "quantities": [{"quantity": "the harmonic wavenumber of the highest local vibrational mode of the defect's light atoms and their neighbours, in cm⁻¹", "methods_and_checks": ["Plane-wave PAW DFT in VASP, by finite displacements, in cells of 64 to 224 sites. Each method relaxes the defect itself, on one fixed lattice. A mode counts as local only outside the host's phonon bands, so a defect with none may still vibrate faster than one whose mode lies in a gap between them. Another method's value is for the mode that is highest in r²SCAN, though it may not be that method's own highest. It's r²SCAN's value times their ratio, which may be from a smaller cell or fewer k-points. A small v is a vacancy. For modes of heavier atoms, r²SCAN passed a check against 45 measured lines in semiconductors, with none in an oxide. It found no mode for one. Its harmonic values of the rest were 2.0% off on average and 9% at worst, and its changes between defects in one host were 8% off, with the right sign in 269 of the 270 that were over 3%. HSE06 was about 2% off, and PBEsol and RPBE 3 to 4% too low."], "members": [{"member": "0", "note": "In r²SCAN it lies 10% above the host's phonon bands. It's mostly a motion of the atoms about the light ones.", "r²SCAN": 814.0, "HSE06": 814.0, "PBEsol": 787.0, "RPBE": 801.0}, {"member": "+1", "note": "In r²SCAN it lies 2% above the host's phonon bands, but so near them that the longest longitudinal optical waves, which the cell lacks, may reach it. It's mostly a motion of the atoms about the light ones.", "r²SCAN": 759.0, "HSE06": 758.0, "PBEsol": 733.0, "RPBE": 745.0}], "agreement": {"margin": 10.0, "all methods": {"on_each_member's_sign": {"agree": 2, "disagree": 0}, "on_each_pair's_order": {"agree": 1, "disagree": 0}}, "HSE06 against r²SCAN": {"on_each_member's_sign": {"agree": 2, "disagree": 0}, "on_each_pair's_order": {"agree": 1, "disagree": 0}, "mean_difference": -0.5, "mean_absolute_difference_as_percent_of_the_mean_size": 0.1, "mean_absolute_difference_in_changes_between_members_as_percent_of_their_mean_size": 1.8}, "PBEsol against r²SCAN": {"on_each_member's_sign": {"agree": 2, "disagree": 0}, "on_each_pair's_order": {"agree": 1, "disagree": 0}, "mean_difference": -26.5, "mean_absolute_difference_as_percent_of_the_mean_size": 3.4, "mean_absolute_difference_in_changes_between_members_as_percent_of_their_mean_size": 1.8}, "RPBE against r²SCAN": {"on_each_member's_sign": {"agree": 2, "disagree": 0}, "on_each_pair's_order": {"agree": 1, "disagree": 0}, "mean_difference": -13.5, "mean_absolute_difference_as_percent_of_the_mean_size": 1.7, "mean_absolute_difference_in_changes_between_members_as_percent_of_their_mean_size": 1.8}}}]}